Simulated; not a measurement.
{"material": "I4/mcm AgAuF₄(110) on F-43m AlP(110)", "family": "junctions of semiconductors and insulators", "design": {"substrate": "AlP", "film": "AgAuF4", "fit": 1}, "method": "One abrupt interface between two stoichiometric slabs in vacuum, at 0 K, with the film strained to the substrate. Indices are on the axes of each space group's standard setting. Each crystal was relaxed beforehand in r²SCAN+rVV10 in VASP. The learned potential PET-MAD ranked its faces and endings, and with D3 chose the arrangement, and but for magnetic metals and some other magnets set the film's thinning and inner displacements and each slab's far face, which DFT holds as they are. r²SCAN+rVV10 in our DFT code (PAW, 480 eV, dipole correction) relaxed up to 6 Å on each side of the interface, and the same atoms of each slab alone, for up to three pairs of endings. The values are those of the pair with the highest work of separation less the cost of its two cuts, which is the potential's less what the bare slabs gain in DFT. Band edges are those of the unstrained bulk crystals in HSE06, plus any spin–orbit shift from r²SCAN in VASP, lined up by the atoms' potentials in each slab's middle, and followed to the interface along any field there.", "check_against_measurements": {"summary": "The valence offsets were compared with published measurements on 103 pairs, whatever face was measured, and the conduction offsets on 40, many of them derived from measured gaps. They were 0.91 and 0.93 eV off (root mean square). Half of the valence offsets were within 0.38 eV, but 19 missed by over 1 eV, and the worst by 3.9 eV. Sorted afterwards, those with a face that is said to be made neutral by a partly filled plane, or with a warning of a field, did no better than predicting no change, and those with a gap of over 6 eV were about 1.2 eV off. The work and the dipole are unchecked. About a fifth of the library was added after this comparison: most of its magnets, ordered alloys and semimetals, every crystal of over 24 atoms, and those with Pr, Nd or a noble gas.", "properties": {"valence offset": {"bar": "missed, with a mean error in a change of 0.92 eV, against a bar of 0.35 and 1.76 for predicting no change", "least_change_taken_as_resolved": "0.95 eV"}, "conduction offset": {"bar": "missed, with a mean error in a change of 0.70 eV, against a bar of 0.35 and 1.42 for predicting no change", "least_change_taken_as_resolved": "0.95 eV"}}}, "known_limit": "Our DFT code often warns that a k-mesh, which is shifted off Γ, lacks the crystal's symmetry. For 107 bulk crystals with that warning, the HSE06 gaps were within 0.1 eV of VASP's. Its effect on the slabs is untested.", "warnings": ["Nothing tests how far the two crystals would react in time, or whether this interface could be grown. Other faces, endings or oxygen contents can give very different values."], "caution": "Some of these results are doubtful; see the notes after them.", "substrate": {"formula": "AlP", "space_group": "F-43m", "lattice_lengths_A": [5.464, 5.464, 5.464], "face": "(110)", "cells_in_the_ending": 1, "outer_planes_before_relaxing": "AlP, AlP at 1.9 Å", "on_the_relaxed_bare_face": "each element's outermost atom lies at a depth of 0.0 Å for P and 0.6 Å for Al", "hse06_gap_eV": 2.27, "r2scan_rvv10_gap_without_spin_orbit_coupling_eV": 1.86, "spin_orbit_coupling_included": false, "bare_ionisation_energy_eV": 6.28, "bare_electron_affinity_eV": 4.02}, "film": {"formula": "AgAuF4", "space_group": "I4/mcm", "lattice_lengths_A": [5.623, 5.623, 10.803], "face": "(110)", "cells_in_the_ending": 1, "outer_planes_before_relaxing": "Ag, F₂ at 0.6 Å, Au₂F₄ at 2.0 Å (the cut goes through a plane of Ag₂, and leaves it partly filled, with Ag)", "on_the_relaxed_bare_face": "each element's outermost atom lies at a depth of 0.0 Å for Ag, 0.2 Å for F and 1.6 Å for Au", "note": "The lattice lengths are the unstrained crystal's, and the bare levels the strained film's.", "hse06_gap_eV": 2.3, "r2scan_rvv10_gap_without_spin_orbit_coupling_eV": 1.03, "spin_orbit_coupling_included": true, "bare_ionisation_energy_eV": 6.86, "bare_electron_affinity_eV": 4.55}, "fit": "1 cell of AgAuF₄(110) on 2 of AlP(110), with [1-1-1] along [1-1-2], in 42.2 Å² and 112 atoms; the film is strained by +1.1% and −2.8% in the plane and +0.9% along its normal", "values": {"valence_offset_eV": -0.46, "conduction_offset_eV": -0.43, "work_of_separation_J_per_m2": 1.04, "shortest_distance_across_A": 1.71, "interface_dipole_eV": 0.11, "alignment": "staggered (type II), with the lower conduction edge in AgAuF₄ and the higher valence edge in AlP"}, "standard_errors": {}, "definitions": {"valence_offset_eV": "The film's valence edge less the substrate's.", "conduction_offset_eV": "The film's conduction edge less the substrate's.", "work_of_separation_J_per_m2": "The energy to part the interface into two relaxed slabs, with the film still strained.", "shortest_distance_across_A": "The shortest distance between an atom of the substrate and one of the film.", "interface_dipole_eV": "How far joining raises the film's levels against the substrate's, from where a common vacuum level puts them."}, "search": ["the learned potential PET-MAD, with D3's dispersion, relaxed 32 placings, and has a work of separation of 1.17 J/m² for this one", "AlP ends, before relaxing and in one cell of its face, in AlP, AlP at 1.9 Å", "AgAuF₄ ends, before relaxing and in one cell of its face, in Ag, F₂ at 0.6 Å, Au₂F₄ at 2.0 Å (the cut goes through a plane of Ag₂, and leaves it partly filled, with Ag)"], "other_endings": [], "bonding": "shortest distance across 1.71 Å (F–Al, the film's atom first); contacts within 1.17 times their covalent radii and 0.7 Å of both atoms' shortest: F–Al 4.7 per nm² at 1.71–1.83 Å, Ag–P 2.4 per nm² at 2.35 Å", "structure": {"cell_A": [[3.863, 5.464, 0.0], [-3.863, 5.464, 0.0], [0.0, 0.0, 57.6]], "symbols": "Al P Al P Al P Al P Al P Al P Al P Al P Al P Al P Al P Al P Al P Al P Al P Al P Al P Al P Al P Al P Ag F F Au Au F F F F F F Ag Ag F F Au Au F F F F F F Ag Ag F F Au Au F F F F F F Ag Ag F F Au Au F F F F F F Ag Ag F F Au Au F F F F F F Ag Ag F F Au Au F F F F F F Ag", "substrate_atoms": 40, "positions_from_the_learned_potential_A": [[-1.94, 7.79, 7.83], [-0.0, 1.22, 7.23], [-0.0, 0.0, 9.25], [1.93, 4.1, 9.34], [-1.93, 8.18, 11.28], [0.0, 1.34, 11.24], [0.0, 0.0, 13.19], [1.93, 4.1, 13.19], [1.93, 2.73, 15.12], [0.0, 1.37, 15.12], [0.0, 0.0, 17.05], [1.93, 4.1, 17.05], [1.93, 2.73, 18.98], [-0.0, 1.37, 18.98], [0.01, 10.91, 20.91], [1.93, 4.1, 20.88], [-1.87, 8.15, 22.81], [-0.01, 1.42, 22.8], [0.11, 10.62, 24.35], [1.93, 4.16, 24.6], [1.93, 7.79, 7.83], [-0.0, 6.69, 7.23], [-0.0, 5.47, 9.25], [-1.93, 4.1, 9.34], [1.93, 8.18, 11.28], [0.0, 6.81, 11.24], [0.0, 5.46, 13.19], [-1.93, 4.1, 13.19], [1.93, 8.2, 15.12], [0.0, 6.83, 15.12], [0.0, 5.46, 17.05], [-1.93, 4.1, 17.05], [1.93, 8.2, 18.98], [0.0, 6.83, 18.98], [-0.01, 5.48, 20.98], [-1.93, 4.08, 20.92], [1.87, 8.2, 22.94], [-0.0, 6.75, 22.93], [-0.07, 5.31, 25.17], [-1.96, 3.94, 24.93], [-1.65, 3.04, 50.37], [0.49, 9.93, 50.19], [0.13, 1.68, 50.18], [-3.54, 5.8, 48.77], [0.33, 5.78, 48.51], [1.63, 7.2, 48.48], [-0.97, 4.36, 48.53], [-1.08, 7.1, 48.53], [1.74, 4.46, 48.54], [0.23, 1.68, 47.34], [0.46, 9.93, 47.35], [-1.59, 8.53, 46.65], [-1.59, 3.07, 46.49], [0.4, 4.42, 45.91], [0.28, 7.18, 45.91], [0.34, 5.8, 44.53], [-3.52, 5.8, 44.53], [-2.27, 7.29, 44.52], [2.95, 4.29, 44.53], [-1.11, 1.64, 44.53], [-2.07, 4.48, 44.53], [0.26, 7.16, 43.12], [0.42, 4.42, 43.12], [-1.59, 3.06, 42.55], [-1.59, 8.52, 42.49], [0.41, 9.89, 41.92], [0.26, 1.7, 41.93], [-3.52, 5.8, 40.52], [0.34, 5.8, 40.52], [1.6, 7.29, 40.51], [-0.91, 4.29, 40.52], [-1.11, 7.11, 40.52], [1.79, 4.48, 40.52], [0.26, 1.7, 39.11], [0.42, 9.89, 39.11], [-1.59, 8.52, 38.54], [-1.59, 3.06, 38.48], [0.41, 4.43, 37.91], [0.26, 7.16, 37.92], [0.34, 5.8, 36.51], [-3.52, 5.8, 36.51], [-2.27, 7.29, 36.5], [2.95, 4.29, 36.51], [-1.11, 1.64, 36.5], [-2.07, 4.48, 36.51], [0.26, 7.16, 35.1], [0.42, 4.42, 35.1], [-1.59, 3.06, 34.53], [-1.59, 8.52, 34.47], [0.41, 9.89, 33.9], [0.26, 1.7, 33.91], [-3.52, 5.8, 32.49], [0.34, 5.8, 32.5], [1.6, 7.29, 32.49], [-0.91, 4.29, 32.5], [-1.11, 7.11, 32.49], [1.79, 4.48, 32.49], [0.29, 1.68, 31.07], [0.39, 9.9, 31.09], [-1.63, 8.56, 30.5], [-1.52, 3.09, 30.37], [0.38, 4.31, 29.87], [0.33, 7.34, 29.92], [0.27, 5.96, 28.45], [-3.6, 5.73, 28.34], [-2.25, 7.13, 28.41], [2.8, 4.33, 28.3], [-1.1, 1.61, 28.18], [-2.21, 4.39, 28.45], [-0.06, 6.84, 25.96], [0.15, 4.6, 26.87], [1.99, 2.86, 26.54]], "relaxed_positions_A": [[-1.94, 7.79, 7.83], [-0.0, 1.22, 7.23], [-0.0, 0.0, 9.25], [1.93, 4.1, 9.34], [-1.93, 8.18, 11.28], [0.0, 1.34, 11.24], [0.0, 0.0, 13.19], [1.93, 4.1, 13.19], [1.93, 2.73, 15.12], [0.0, 1.37, 15.12], [0.0, 0.0, 17.05], [1.93, 4.1, 17.05], [1.93, 2.73, 18.98], [0.0, 1.37, 18.98], [0.0, 10.93, 20.9], [1.94, 4.1, 20.89], [-1.86, 8.17, 22.81], [-0.01, 1.48, 22.79], [0.09, 10.7, 24.32], [1.96, 4.19, 24.62], [1.93, 7.79, 7.83], [-0.0, 6.69, 7.23], [-0.0, 5.47, 9.25], [-1.93, 4.1, 9.34], [1.93, 8.18, 11.28], [0.0, 6.81, 11.24], [0.0, 5.46, 13.19], [-1.93, 4.1, 13.19], [1.93, 8.2, 15.12], [0.0, 6.83, 15.12], [0.0, 5.46, 17.05], [-1.93, 4.1, 17.05], [1.93, 8.2, 18.98], [0.0, 6.83, 18.98], [-0.01, 5.46, 20.96], [-1.95, 4.08, 20.94], [1.85, 8.21, 22.93], [-0.0, 6.72, 22.95], [-0.02, 5.33, 25.25], [-1.97, 4.03, 24.91], [-1.66, 3.03, 50.34], [0.48, 9.92, 50.16], [0.12, 1.67, 50.15], [-3.55, 5.79, 48.73], [0.33, 5.77, 48.48], [1.63, 7.19, 48.45], [-0.97, 4.35, 48.49], [-1.08, 7.09, 48.49], [1.74, 4.45, 48.51], [0.22, 1.67, 47.31], [0.45, 9.92, 47.31], [-1.6, 8.52, 46.62], [-1.6, 3.06, 46.46], [0.39, 4.41, 45.88], [0.28, 7.17, 45.87], [0.33, 5.79, 44.49], [-3.53, 5.79, 44.5], [-2.27, 7.28, 44.49], [2.95, 4.29, 44.5], [-1.11, 1.64, 44.49], [-2.08, 4.48, 44.49], [0.26, 7.15, 43.09], [0.41, 4.42, 43.09], [-1.6, 3.05, 42.52], [-1.6, 8.51, 42.46], [0.41, 9.88, 41.89], [0.25, 1.69, 41.9], [-3.53, 5.79, 40.48], [0.33, 5.79, 40.49], [1.59, 7.28, 40.48], [-0.92, 4.29, 40.49], [-1.11, 7.1, 40.48], [1.79, 4.48, 40.48], [0.26, 1.69, 39.07], [0.41, 9.88, 39.08], [-1.6, 8.52, 38.51], [-1.6, 3.05, 38.45], [0.41, 4.42, 37.88], [0.25, 7.15, 37.88], [0.33, 5.79, 36.47], [-3.53, 5.79, 36.48], [-2.27, 7.28, 36.47], [2.95, 4.29, 36.48], [-1.11, 1.64, 36.47], [-2.08, 4.48, 36.47], [0.26, 7.15, 35.06], [0.41, 4.42, 35.07], [-1.6, 3.05, 34.5], [-1.6, 8.51, 34.43], [0.41, 9.88, 33.87], [0.25, 1.69, 33.87], [-3.53, 5.79, 32.46], [0.33, 5.79, 32.46], [1.59, 7.28, 32.46], [-0.92, 4.29, 32.47], [-1.11, 7.1, 32.46], [1.79, 4.48, 32.46], [0.28, 1.66, 31.04], [0.38, 9.91, 31.05], [-1.64, 8.56, 30.49], [-1.55, 3.09, 30.36], [0.36, 4.29, 29.92], [0.33, 7.36, 29.94], [0.28, 5.96, 28.51], [-3.59, 5.75, 28.38], [-2.24, 7.17, 28.42], [2.8, 4.35, 28.36], [-1.1, 1.65, 28.28], [-2.22, 4.41, 28.45], [0.02, 6.88, 25.97], [0.16, 4.61, 26.92], [2.09, 2.9, 26.59]], "largest_force_eV_per_A": 0.043}, "notes_on_the_results": {"warnings": ["AgAuF₄'s bare levels, and so the dipole, are those of its partly filled plane, and may be far from a real surface's. So may the line-up, where the crystals hardly bond.", "The joined cell has next to no gap in r²SCAN, so the offsets depend on how the states there are filled.", "The crystals have begun to react or mix, and the values include that. These atoms have lost at least half of their shortest bonds to their own crystal, and are bonded to the other: 1 F of AgAuF₄ (from Au to Al)."]}, "run_times": ["structure search with the learned potential PET-MAD and D3 (112 atoms): 267 s on 16 vCPUs (Intel Xeon).", "r²SCAN+rVV10 potentials and edges of a bulk crystal in our DFT code, 2 runs (2 to 12 atoms): 5 to 12 s each on 16 vCPUs (AMD EPYC).", "HSE06 band edges of a bulk crystal in our DFT code, 2 runs (2 to 12 atoms): 4 to 8 s each on 16 vCPUs (AMD EPYC).", "r²SCAN+rVV10 relaxation of a slab in our DFT code, 3 runs (40 to 112 atoms): 72 to 624 s each on 16 vCPUs (Intel Xeon).", "r²SCAN+rVV10 single point of a slab in our DFT code, 3 runs (40 to 112 atoms): 23 to 186 s each on 16 vCPUs (Intel Xeon)."]}